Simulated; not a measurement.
{"material": "Pm-3m HfRu(110) on R-3 CaSnO₃(10-14)", "family": "metals on semiconductors and insulators", "design": {"substrate": "CaSnO3 R-3", "film": "HfRu", "fit": 1}, "method": "One abrupt interface between two stoichiometric slabs in vacuum, at 0 K, with the film strained to the substrate. Indices are on the axes of each space group's standard setting. Each crystal was relaxed beforehand in r²SCAN+rVV10 in VASP. The learned potential PET-MAD ranked its faces and endings, and with D3 chose the arrangement, and but for magnetic metals and some other magnets set the film's thinning and inner displacements and each slab's far face, which DFT holds as they are. r²SCAN+rVV10 in our DFT code (PAW, 480 eV, dipole correction) relaxed up to 6 Å on each side of the interface, and the same atoms of each slab alone, for up to three pairs of endings. The values are those of the pair with the highest work of separation less the cost of its two cuts, which is the potential's less what the bare slabs gain in DFT. Band edges are those of the unstrained bulk crystals in HSE06, plus any spin–orbit shift from r²SCAN in VASP, lined up by the atoms' potentials in each slab's middle, and followed to the interface along any field there.", "check_against_measurements": {"summary": "The barriers were compared with published measurements on 249 pairs, whatever face was measured and with a pair's two barriers related by its measured gap, and were 0.45 eV off for electrons and 0.53 for holes (root mean square), with the largest misses on wide gaps. Their differences between two substrates under one metal beat predicting none, though for electrons only narrowly without the gaps of over 5 eV, but those between two metals on one substrate didn't: they were 0.44 eV off against 0.38, though 70% of those measured at 0.2 eV or more had the right sign. The works were compared with those of 62 pairs, mostly from liquid drops on ceramics or glass and then raised by 28% (the median by which the solid metals' calculated surface energies exceed their liquids' measured surface tensions), and were 0.76 J/m² too high on average, most of all on nitrides, SiC and diamond, and their differences were worse than predicting none (1.04 against 0.54 J/m²). The dipole is unchecked. Where two metals' barriers were calculated to differ by 0.65 eV or more, the measured difference was typically a third of that, so a ranking of metals is the calculation's, and may not hold in real contacts. The 25 electron barriers that were calculated at 0.6 eV or less, with 1.5 eV or more for holes, were 0.5 eV too low on average. About a fifth of the library was added after this comparison: most of its magnets, ordered alloys and semimetals, every crystal of over 24 atoms, and those with Pr, Nd or a noble gas. Eleven electron barriers with those metals, seven of them Cr's, were then 0.77 eV off, or 0.43 without Cr on BN, which was 2.2 eV too low. Three more were stopped unfinished.", "properties": {"electron barrier": {"bar": "missed, with an error in a change of substrate of 0.63 eV, against a bar of 0.40 and 1.31 for predicting no change", "least_change_taken_as_resolved": "0.65 eV"}, "hole barrier": {"bar": "missed, with an error in a change of substrate of 0.80 eV, against a bar of 0.40 and 1.71 for predicting no change", "least_change_taken_as_resolved": "0.8 eV"}}, "failed": {"a barrier's change between two metals on one substrate": "an error of 0.44 eV, against a bar of 0.40 and 0.38 for predicting no change", "work of separation": "an error in a change of 1.04 J/m², against a bar of 0.45 and 0.54 for predicting no change"}}, "known_limit": "Against measurements of liquid metals on crystals with a gap, this method's works of separation did worse than predicting no change. They are those of ideal, clean faces, and can be many times the measured ones, above all on diamond, SiC and nitrides. Our DFT code often warns that a k-mesh, which is shifted off Γ, lacks the crystal's symmetry. For 107 bulk crystals with that warning, the HSE06 gaps were within 0.1 eV of VASP's. Its effect on the slabs is untested.", "warnings": ["Nothing tests how far the two crystals would react in time, or whether this interface could be grown. Other faces, endings or oxygen contents can give very different values."], "caution": "Some of these results are doubtful; see the notes after them.", "substrate": {"formula": "CaSnO3", "space_group": "R-3", "lattice_lengths_A": [5.504, 5.504, 15.254], "face": "(10-14)", "cells_in_the_ending": 1, "outer_planes_before_relaxing": "O, SnO₂ at 0.8 Å, Ca at 1.1 Å, CaSn at 1.5 Å", "on_the_relaxed_bare_face": "each element's outermost atom lies at a depth of 0.0 Å for O, 1.0 Å for Sn and 1.1 Å for Ca", "hse06_gap_eV": 4.8, "r2scan_rvv10_gap_without_spin_orbit_coupling_eV": 3.74, "spin_orbit_coupling_included": true, "bare_ionisation_energy_eV": 7.89, "bare_electron_affinity_eV": 3.09}, "film": {"formula": "HfRu", "space_group": "Pm-3m", "lattice_lengths_A": [3.219, 3.219, 3.219], "face": "(110)", "cells_in_the_ending": 1, "outer_planes_before_relaxing": "HfRu, HfRu at 2.3 Å", "on_the_relaxed_bare_face": "each element's outermost atom lies at a depth of 0.0 Å for Hf and 0.2 Å for Ru", "note": "The lattice lengths are the unstrained crystal's, and the bare levels the strained film's.", "bare_work_function_eV": 4.45}, "fit": "3 cells of HfRu(110) on 1 of CaSnO₃(10-14), with [1-11] along [1-210], in 44.8 Å² and 106 atoms; the film is strained by +3.2% and −1.3% in the plane and −0.5% along its normal", "values": {"electron_barrier_eV": 0.24, "hole_barrier_eV": 4.57, "work_of_separation_J_per_m2": 2.95, "shortest_distance_across_A": 2.08, "interface_dipole_eV": 1.12}, "standard_errors": {"electron_barrier_eV": 0.2, "hole_barrier_eV": 0.2, "interface_dipole_eV": 0.2}, "definitions": {"electron_barrier_eV": "The substrate's conduction edge less the Fermi level.", "hole_barrier_eV": "The Fermi level less the substrate's valence edge.", "work_of_separation_J_per_m2": "The energy to part the interface into two relaxed slabs, with the film still strained.", "shortest_distance_across_A": "The shortest distance between an atom of the substrate and one of the film.", "interface_dipole_eV": "How far joining raises the film's levels against the substrate's, from where a common vacuum level puts them.", "standard_errors": "Rough allowances for tied endings, a field in a slab, charge in r²SCAN's bands or a semimetal's gap on the k-mesh. They aren't statistical, and leave out the method's own error."}, "search": ["the learned potential PET-MAD, with D3's dispersion, relaxed 32 placings, and has a work of separation of 3.08 J/m² for this one", "CaSnO₃ ends, before relaxing and in one cell of its face, in O, SnO₂ at 0.8 Å, Ca at 1.1 Å, CaSn at 1.5 Å", "HfRu ends, before relaxing and in one cell of its face, in HfRu, HfRu at 2.3 Å"], "other_endings": [], "bonding": "shortest distance across 2.08 Å (Hf–O, the film's atom first); contacts within 1.17 times their covalent radii and 0.7 Å of both atoms' shortest: Hf–O 8.9 per nm² at 2.08–2.25 Å, Ru–O 2.2 per nm² at 2.16 Å, Ru–Sn 2.2 per nm² at 2.56 Å, Ru–Ca 2.2 per nm² at 3.11 Å", "structure": {"cell_A": [[5.504, 0.0, 0.0], [0.0, 8.139, 0.0], [0.0, 0.0, 48.0]], "symbols": "O O O Sn Ca Ca Sn O O O O O O Sn Ca Ca Sn O O O O O O Sn Ca Ca Sn O O O O O O Sn Ca Ca Sn O O O O O O Sn Ca Ca Sn O O O O O O Sn Ca Ca Sn O O O O O O Sn Ca Ca Sn O O O Hf Ru Hf Ru Hf Ru Hf Ru Hf Ru Hf Ru Hf Ru Hf Ru Hf Ru Hf Ru Hf Ru Hf Ru Hf Ru Hf Ru Hf Ru Hf Ru Hf Ru Hf Ru", "substrate_atoms": 70, "positions_from_the_learned_potential_A": [[3.83, 0.21, 7.32], [5.06, 5.6, 7.94], [0.91, 1.28, 8.03], [5.43, 7.57, 8.29], [5.49, 3.33, 8.4], [2.92, 5.33, 8.7], [2.73, 0.9, 8.84], [1.75, 7.17, 9.17], [3.36, 2.91, 9.04], [4.33, 8.09, 9.94], [1.13, 4.16, 10.17], [2.09, 1.3, 10.84], [3.7, 5.09, 10.89], [2.74, 3.21, 11.11], [2.74, 7.13, 11.38], [0.01, 0.78, 11.64], [0.0, 4.69, 11.82], [4.54, 2.82, 12.03], [0.66, 6.6, 12.13], [1.63, 3.71, 12.78], [3.88, 7.91, 13.16], [4.84, 5.01, 13.82], [0.96, 0.67, 13.88], [0.0, 6.93, 14.11], [0.0, 2.7, 14.31], [2.75, 4.5, 14.61], [2.75, 0.27, 14.81], [1.79, 6.53, 15.04], [3.42, 2.19, 15.1], [4.38, 7.43, 15.76], [1.12, 3.49, 16.14], [2.09, 0.59, 16.8], [3.71, 4.39, 16.86], [2.75, 2.51, 17.09], [2.75, 6.43, 17.29], [0.0, 0.08, 17.59], [5.5, 3.99, 17.78], [4.54, 2.11, 18.01], [0.67, 5.91, 18.08], [1.63, 3.01, 18.74], [3.88, 7.21, 19.12], [4.84, 4.31, 19.78], [0.96, 8.11, 19.84], [0.0, 6.23, 20.07], [0.0, 2.01, 20.26], [2.75, 3.8, 20.57], [2.75, 7.71, 20.76], [1.79, 5.83, 20.99], [3.42, 1.5, 21.05], [4.38, 6.73, 21.71], [1.12, 2.8, 22.09], [2.09, 8.01, 22.76], [3.66, 3.71, 22.92], [2.74, 1.79, 23.01], [2.76, 5.78, 23.27], [0.01, 7.57, 23.54], [5.5, 3.26, 23.71], [4.5, 1.4, 24.0], [0.64, 5.23, 24.0], [1.56, 2.19, 24.64], [3.82, 6.47, 25.35], [4.96, 3.58, 25.71], [0.93, 7.4, 25.84], [0.04, 5.51, 25.98], [0.03, 1.34, 26.36], [2.86, 3.2, 26.13], [2.65, 7.17, 26.97], [1.76, 4.89, 26.9], [3.28, 1.19, 26.99], [5.08, 5.5, 28.0], [3.19, 5.75, 40.68], [2.27, 3.04, 40.47], [1.35, 4.39, 38.41], [4.1, 4.4, 38.37], [3.18, 5.75, 36.09], [2.26, 3.04, 36.09], [1.34, 4.38, 33.8], [4.1, 4.39, 33.84], [3.17, 5.68, 31.53], [2.26, 3.04, 31.56], [1.35, 4.46, 28.93], [3.99, 4.3, 29.41], [5.02, 3.03, 40.68], [4.11, 0.33, 40.47], [3.18, 1.68, 38.41], [0.43, 1.68, 38.37], [5.02, 3.04, 36.09], [4.1, 0.33, 36.09], [3.2, 1.7, 33.8], [0.44, 1.69, 33.85], [5.02, 3.03, 31.44], [4.11, 0.31, 31.6], [3.19, 1.61, 29.01], [0.45, 1.68, 29.42], [1.35, 0.32, 40.68], [0.44, 5.76, 40.47], [5.02, 7.11, 38.41], [2.27, 7.11, 38.37], [1.35, 0.33, 36.09], [0.43, 5.75, 36.09], [5.02, 7.11, 33.81], [2.26, 7.1, 33.85], [1.38, 0.39, 31.55], [0.42, 5.77, 31.55], [5.08, 7.1, 29.32], [2.3, 7.1, 29.52]], "relaxed_positions_A": [[3.83, 0.21, 7.32], [5.06, 5.6, 7.94], [0.91, 1.28, 8.03], [5.43, 7.57, 8.29], [5.49, 3.33, 8.4], [2.92, 5.33, 8.7], [2.73, 0.9, 8.84], [1.75, 7.17, 9.17], [3.36, 2.91, 9.04], [4.33, 8.09, 9.94], [1.13, 4.16, 10.17], [2.09, 1.3, 10.84], [3.7, 5.09, 10.89], [2.74, 3.21, 11.11], [2.74, 7.13, 11.38], [0.01, 0.78, 11.64], [0.0, 4.69, 11.82], [4.54, 2.82, 12.03], [0.66, 6.6, 12.13], [1.63, 3.71, 12.78], [3.88, 7.91, 13.16], [4.84, 5.01, 13.82], [0.96, 0.67, 13.88], [0.0, 6.93, 14.11], [0.0, 2.7, 14.31], [2.75, 4.5, 14.61], [2.75, 0.27, 14.81], [1.79, 6.53, 15.04], [3.42, 2.19, 15.1], [4.38, 7.43, 15.76], [1.12, 3.49, 16.14], [2.09, 0.59, 16.8], [3.71, 4.39, 16.86], [2.75, 2.51, 17.09], [2.75, 6.43, 17.29], [0.0, 0.08, 17.59], [5.5, 3.99, 17.78], [4.54, 2.11, 18.01], [0.67, 5.91, 18.08], [1.63, 3.01, 18.74], [3.88, 7.21, 19.12], [4.84, 4.31, 19.78], [0.96, 8.11, 19.84], [0.0, 6.23, 20.07], [0.0, 2.01, 20.26], [2.75, 3.8, 20.57], [2.75, 7.71, 20.76], [1.79, 5.83, 20.99], [3.42, 1.5, 21.05], [4.38, 6.73, 21.71], [1.12, 2.8, 22.09], [2.08, 8.02, 22.75], [3.67, 3.71, 22.87], [2.74, 1.8, 23.03], [2.77, 5.78, 23.31], [0.01, 7.57, 23.57], [5.5, 3.28, 23.71], [4.5, 1.41, 23.97], [0.64, 5.24, 23.98], [1.57, 2.23, 24.63], [3.83, 6.48, 25.35], [4.95, 3.59, 25.68], [0.95, 7.41, 25.79], [0.05, 5.52, 25.99], [0.04, 1.35, 26.36], [2.86, 3.2, 26.16], [2.65, 7.18, 26.97], [1.75, 4.9, 26.89], [3.31, 1.19, 27.0], [5.07, 5.48, 28.01], [3.19, 5.73, 40.65], [2.28, 3.03, 40.44], [1.36, 4.38, 38.38], [4.11, 4.38, 38.33], [3.19, 5.74, 36.06], [2.27, 3.03, 36.06], [1.34, 4.36, 33.78], [4.11, 4.38, 33.83], [3.17, 5.68, 31.54], [2.26, 3.03, 31.56], [1.33, 4.45, 28.96], [3.94, 4.29, 29.4], [5.03, 3.02, 40.65], [4.11, 0.32, 40.44], [3.19, 1.67, 38.38], [0.44, 1.67, 38.33], [5.02, 3.03, 36.06], [4.1, 0.31, 36.06], [3.2, 1.69, 33.79], [0.44, 1.68, 33.83], [5.02, 3.03, 31.44], [4.11, 0.31, 31.59], [3.19, 1.62, 29.03], [0.45, 1.64, 29.42], [1.36, 0.31, 40.65], [0.44, 5.74, 40.44], [5.03, 7.09, 38.38], [2.27, 7.1, 38.33], [1.35, 0.31, 36.06], [0.44, 5.74, 36.06], [5.02, 7.1, 33.79], [2.27, 7.09, 33.83], [1.38, 0.37, 31.55], [0.43, 5.76, 31.57], [5.07, 7.08, 29.35], [2.29, 7.08, 29.51]], "largest_force_eV_per_A": 0.062}, "notes_on_the_results": {"warnings": ["The Fermi level has reached r²SCAN's own conduction band, whose carriers hold it back, so the barriers are less sure. The edges are read just behind the relaxed atoms.", "The crystals have begun to react or mix, and the values include that. These atoms have lost at least half of their shortest bonds to their own crystal, and are bonded to the other: 1 O of CaSnO₃ (from Sn to Hf)."]}, "run_times": ["structure search with the learned potential PET-MAD and D3 (106 atoms): 168 s on 16 vCPUs (Intel Xeon).", "r²SCAN+rVV10 potentials and edges of a bulk crystal in our DFT code (10 atoms): 6 s on 16 vCPUs (AMD EPYC).", "HSE06 band edges of a bulk crystal in our DFT code (10 atoms): 25 s on 16 vCPUs (Intel Xeon).", "r²SCAN+rVV10 relaxation of a slab in our DFT code, 3 runs (36 to 106 atoms): 91 to 664 s each on 16 vCPUs (Intel Xeon).", "r²SCAN+rVV10 single point of a slab in our DFT code, 3 runs (36 to 106 atoms): 56 to 296 s each on 16 vCPUs (Intel Xeon)."]}